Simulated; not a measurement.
{"series": "Thermal ALD on MnP-type RhSi(011) from Rh(CH2CHCH2)(CO)2", "what_changes": "the co-reactant", "about": "These values are gathered from the members' own records, and the series may have further members that aren't given here. A pair of members is compared in the methods that have both. The methods disagree on it if two put it in opposite orders, each by more than any stated margin, and it's otherwise too close to tell if one is within that margin. Signs are counted likewise. A percentage is null where the mean size is within the margin. Agreement between methods doesn't show that they're right.", "quantities": [{"quantity": "the lowest temperature at which the film grows, limited or not, in K", "methods_and_checks": ["Our own mean-field simulations of thermal ALD on one face of the film, every 25 °C from 50 to 650 °C, with rate constants from plane-wave DFT: rev-vdW-DF2's structures and vibrations, and each functional's single points. Doses are 10 Pa of the precursor for 2 s and 100 Pa of each co-reactant for 10 s. optB88-vdW is close kin to rev-vdW-DF2, and RPBE has no dispersion, which can give a molecule a false barrier to landing. The model has only the film's own surface and buries free carbon only where a quantity says so, so it can miss the decomposition that ends a real window. It assumes that by-products never return, so that an uphill cycle can run, that a dose of Si or B limits itself, and that just one layer of a compound film can react in a cycle, and mixes freely. It also assumes that H and a co-reactant's own species don't crowd the precursor's, though in DFT's layers they do. Many windows rest on that, so a note gives rev-vdW-DF2's value with shared crowding where it differs. Each cycle has its own list of steps, whose choice can change a carbon-bearing precursor's growth hundreds of times, and decide whether there is any. A full layer can jam, since a step's products need their whole size in it, which can give a false lack of growth. Growth can be very sensitive to those sizes: making one residue 7% smaller cut one cycle's a hundredfold, and giving fragments that differ only in H their own sizes, in place of one, moved some onsets by over 200 K, in several functionals alike. Growth counts as the film's where it's near its composition, the precursor doesn't go on depositing with its residues, and no one foreign solid stays favoured, with over one atom a nm² of its foreign elements on the face, through all the doses (in unlimited growth, the precursor's) of the last cycle, or of most of the last ones where they swing. One usually is after some dose, so a real film may be impure. Growth doesn't count as self-limited where a longer dose of the precursor, or of a co-reactant with Al or Zn, was found to raise the deposit steeply, to several layers. All four functionals put every checked deposition from a halide, a carbonyl or RuO4 too far uphill, by about half of its enthalpy's mean size, so a lack of growth, or etching, may be false even where they agree. This model missed our pass mark against published processes (70% of each outcome right, and temperatures within 50 K, better than guessing their median and 75% in order). So did an earlier version, whose cases guided its changes. It ran at its own doses, on flat faces, and is fitted to no case, but wasn't built blind to any. Growth counted, self-limited or not, at any temperature that the paper tried, unless one foreign solid stayed favoured. The figures are rev-vdW-DF2's. Its new cases are too few for a pass. Of 6 processes that grew the metal, it grew it in 3, but all of those are just old cases with one more dose. In 6 that grew an oxide or a nitride, it grew no metal, but nothing else either. For 7 precursors, its temperatures of decomposition were a mean 219 K from the published ones (42% of the absolute temperature; +162 K with its sign), or 120 K (23%; +40 K) if their carbon can become graphite, against 85 K for guessing their median. Many of the published ones are only upper bounds, and one is disputed. On the old cases, which are no test of the changes, it grew the metal in 19 of the 24 that did (RPBE in 4, and rev-vdW-DF2 in 2 if every adsorbate crowds every other), and wrongly in 3 of the 11 that didn't. It was off by 78 K (16%; +58 K) in 18 lowest reported temperatures of growth, against 47 K for guessing, and by 267 K (50%; +255 K) in 8 of decomposition, or 126 K (24%; +37 K) with graphite, against 86 K. Temperatures outside 50 to 650 °C count as those ends, and without graphite 9 of the 15 precursors didn't decompose below 650 °C. Most of the processes that grew the metal burn the ligands of Ru, Rh or Ir, and none confirms the model's growth from a chloride, or of a silicide or an aluminide. The model also missed our pass mark on published processes for Co, Cu, Ni, Pt, W and four nitrides, with no silicide or aluminide among them. They were listed beforehand, but the model was then changed after runs on closely related cycles, and a few weren't calculated. In rev-vdW-DF2 it grew the metal in 13 of 15 that did (7 if every adsorbate crowds every other, and 4 in RPBE), though two of those were only a Cu precursor's own decomposition. The count stayed at 13 until more of nitrogen's steps were added, which made it 14, but that came after these results had been seen, so the gain is no test. It grew the metal in just 2 of 12 more that had been set aside as poorer tests. It grew a conducting nitride in 2 of 10 that did, and only from 450 °C. Of 28 that gave an oxide, another nitride or nothing, it wrongly grew the conductor in 11 (4 with that crowding), and nothing in 14. With O₂ or O₃ as the only co-reactant, all 12 processes of Co, Cu, Ni and W really gave oxides, but it gave the metal in 7. It was off by a mean 122 K (23% of the absolute temperature; +89 K with its sign) in 11 lowest reported temperatures of growth, most of all on the nitrides, against 79 K for guessing their median. In 11 temperatures of decomposition, many only bounds and none on Cu or Ni, it was off by 264 K (51%; +264 K), or 135 K (26%; +84 K) with graphite, against 66 K. Those figures count as 650 °C the 2 that didn't grow below that, and the 7 that didn't decompose (1 with graphite)."], "members": [{"member": "Si2H6", "note": "None up to 923 K in r²SCAN+rVV10. With shared crowding, 548 K. The cycles already deposit from 448 K in rev-vdW-DF2 (solid SiC), 498 K in r²SCAN+rVV10 (solid C) and 423 K in optB88-vdW (solid SiO2), and only the favouring of that solid keeps this from counting. How much of it would form wasn't calculated. At 300 °C rev-vdW-DF2 favours solid C after Rh(CH2CHCH2)(CO)2, by 1.90 eV an atom. The model keeps such atoms on top, for another dose to remove, so a real film may be less pure, or that solid. At 225 and 275 to 325 °C in rev-vdW-DF2; 200 to 350 °C in optB88-vdW the deposit's ratio of Si to Rh is over an eighth off 1, so some or all of it is another silicide or the metal, though it counts as RhSi. Any metal from the precursor by itself grows at this compound face's rates, though it would soon cover the face, so such growth may be false. The precursor's carbon has no sink in the model's main runs, so any that stays shuts the face, and limits the growth by assumption. A lack of deposition by the precursor alone, or a window's upper end, is therefore no sign that it's stable. In the other limit, if its carbon can also become graphite with no barrier, which may be too easy, the precursor alone first goes on depositing at 300 °C in rev-vdW-DF2. Only bare C atoms and chains become graphite, so any other fragments can jam the face, and delay that by over 100 K. In rev-vdW-DF2 at 300 °C more of the metal goes into Rh3Si4 than into RhSi. It counts as the film because the whole deposit is within 9 at.% of its composition. In rev-vdW-DF2 at 325 to 375 °C a dose converts or removes nearly all of the main solid in the one layer within reach, so with a deeper reach it might go on.", "rev-vdW-DF2": 498.0, "optB88-vdW": 473.0, "RPBE": 398.0}, {"member": "Si3H8", "note": "None up to 923 K in r²SCAN+rVV10 and RPBE. With shared crowding, 548 K. The cycles already deposit from 448 K in rev-vdW-DF2 (solid SiC), 498 K in r²SCAN+rVV10 (solid C) and 423 K in optB88-vdW (solid SiC), and only the favouring of that solid keeps this from counting. How much of it would form wasn't calculated. At 275 °C rev-vdW-DF2 favours solid C after Rh(CH2CHCH2)(CO)2, by 1.85 eV an atom. The model keeps such atoms on top, for another dose to remove, so a real film may be less pure, or that solid. At 225 to 325 °C in rev-vdW-DF2; 200 to 350 °C in optB88-vdW the deposit's ratio of Si to Rh is over an eighth off 1, so some or all of it is another silicide or the metal, though it counts as RhSi. Any metal from the precursor by itself grows at this compound face's rates, though it would soon cover the face, so such growth may be false. The precursor's carbon has no sink in the model's main runs, so any that stays shuts the face, and limits the growth by assumption. A lack of deposition by the precursor alone, or a window's upper end, is therefore no sign that it's stable. In the other limit, if its carbon can also become graphite with no barrier, which may be too easy, the precursor alone first goes on depositing at 300 °C in rev-vdW-DF2. Only bare C atoms and chains become graphite, so any other fragments can jam the face, and delay that by over 100 K. In rev-vdW-DF2 at 275 °C more of the metal goes into Rh3Si4 than into RhSi. It counts as the film because the whole deposit is within 9 at.% of its composition. In rev-vdW-DF2 at 325 to 375 °C a dose converts or removes nearly all of the main solid in the one layer within reach, so with a deeper reach it might go on.", "rev-vdW-DF2": 498.0, "optB88-vdW": 473.0}, {"member": "SiCl4 and then H2", "note": "None up to 923 K in rev-vdW-DF2, r²SCAN+rVV10, optB88-vdW and RPBE. Any metal from the precursor by itself grows at this compound face's rates, though it would soon cover the face, so such growth may be false. The precursor's carbon has no sink in the model's main runs, so any that stays shuts the face, and limits the growth by assumption. A lack of deposition by the precursor alone, or a window's upper end, is therefore no sign that it's stable. In the other limit, if its carbon can also become graphite with no barrier, which may be too easy, the precursor alone first goes on depositing at 300 °C in rev-vdW-DF2. Only bare C atoms and chains become graphite, so any other fragments can jam the face, and delay that by over 100 K."}, {"member": "SiH2Cl2", "note": "None up to 923 K in rev-vdW-DF2, r²SCAN+rVV10, optB88-vdW and RPBE. The cycles already deposit from 623 K in rev-vdW-DF2 (solid C) and 498 K in r²SCAN+rVV10 (solid C), and only the favouring of that solid keeps this from counting. How much of it would form wasn't calculated. Any metal from the precursor by itself grows at this compound face's rates, though it would soon cover the face, so such growth may be false. The precursor's carbon has no sink in the model's main runs, so any that stays shuts the face, and limits the growth by assumption. A lack of deposition by the precursor alone, or a window's upper end, is therefore no sign that it's stable. In the other limit, if its carbon can also become graphite with no barrier, which may be too easy, the precursor alone first goes on depositing at 300 °C in rev-vdW-DF2. Only bare C atoms and chains become graphite, so any other fragments can jam the face, and delay that by over 100 K. At 250 °C in r²SCAN+rVV10 the cycles don't settle, but swing, and their mean is given. Such swings need the model's uniform layer, and may not be real."}, {"member": "SiH2I2", "note": "None up to 923 K in RPBE. With shared crowding, 523 K. The cycles already deposit from 448 K in rev-vdW-DF2 (solid SiC), 498 K in r²SCAN+rVV10 (solid SiC) and 423 K in optB88-vdW (solid SiO2), and only the favouring of that solid keeps this from counting. How much of it would form wasn't calculated. At 300 °C rev-vdW-DF2 favours solid C after Rh(CH2CHCH2)(CO)2, by 1.91 eV an atom. The model keeps such atoms on top, for another dose to remove, so a real film may be less pure, or that solid. At 225 and 300 to 325 °C in rev-vdW-DF2; 275 to 350 °C in r²SCAN+rVV10; 200 and 300 to 350 °C in optB88-vdW the deposit's ratio of Si to Rh is over an eighth off 1, so some or all of it is another silicide or the metal, though it counts as RhSi. Any metal from the precursor by itself grows at this compound face's rates, though it would soon cover the face, so such growth may be false. The precursor's carbon has no sink in the model's main runs, so any that stays shuts the face, and limits the growth by assumption. A lack of deposition by the precursor alone, or a window's upper end, is therefore no sign that it's stable. In the other limit, if its carbon can also become graphite with no barrier, which may be too easy, the precursor alone first goes on depositing at 300 °C in rev-vdW-DF2. Only bare C atoms and chains become graphite, so any other fragments can jam the face, and delay that by over 100 K. In rev-vdW-DF2 at 300 °C more of the metal goes into Rh3Si4 than into RhSi. It counts as the film because the whole deposit is within 9 at.% of its composition. In rev-vdW-DF2 at 300 to 375 °C a dose converts or removes nearly all of the main solid in the one layer within reach, so with a deeper reach it might go on.", "rev-vdW-DF2": 498.0, "r²SCAN+rVV10": 548.0, "optB88-vdW": 473.0}, {"member": "SiH3CH3", "note": "None up to 923 K in r²SCAN+rVV10 and RPBE. With shared crowding, none. The cycles already deposit from 473 K in rev-vdW-DF2 (solid C), 523 K in r²SCAN+rVV10 (solid C), 448 K in optB88-vdW (solid C) and 473 K in RPBE (solid C), and only the favouring of that solid keeps this from counting. How much of it would form wasn't calculated. At 325 °C rev-vdW-DF2 favours solid C after Rh(CH2CHCH2)(CO)2, by 1.99 eV an atom. The model keeps such atoms on top, for another dose to remove, so a real film may be less pure, or that solid. At 300 to 325 °C in rev-vdW-DF2; 350 °C in optB88-vdW the deposit's ratio of Si to Rh is over an eighth off 1, so some or all of it is another silicide or the metal, though it counts as RhSi. Any metal from the precursor by itself grows at this compound face's rates, though it would soon cover the face, so such growth may be false. The precursor's carbon has no sink in the model's main runs, so any that stays shuts the face, and limits the growth by assumption. A lack of deposition by the precursor alone, or a window's upper end, is therefore no sign that it's stable. In the other limit, if its carbon can also become graphite with no barrier, which may be too easy, the precursor alone first goes on depositing at 300 °C in rev-vdW-DF2. Only bare C atoms and chains become graphite, so any other fragments can jam the face, and delay that by over 100 K. In rev-vdW-DF2 at 325 °C more of the metal goes into Rh3Si4 than into RhSi. It counts as the film because the whole deposit is within 9 at.% of its composition. In rev-vdW-DF2 at 325 to 375 °C a dose converts or removes nearly all of the main solid in the one layer within reach, so with a deeper reach it might go on.", "rev-vdW-DF2": 573.0, "optB88-vdW": 623.0}, {"member": "SiH3Cl", "note": "None up to 923 K in RPBE. With shared crowding, 473 K. The cycles already deposit from 448 K in rev-vdW-DF2 (solid SiC), 498 K in r²SCAN+rVV10 (solid SiC) and 423 K in optB88-vdW (solid SiO2), and only the favouring of that solid keeps this from counting. How much of it would form wasn't calculated. At 275 °C rev-vdW-DF2 favours solid C after Rh(CH2CHCH2)(CO)2, by 1.85 eV an atom. The model keeps such atoms on top, for another dose to remove, so a real film may be less pure, or that solid. At 225 to 325 °C in rev-vdW-DF2; 275 to 350 °C in r²SCAN+rVV10; 200 to 350 °C in optB88-vdW the deposit's ratio of Si to Rh is over an eighth off 1, so some or all of it is another silicide or the metal, though it counts as RhSi. Any metal from the precursor by itself grows at this compound face's rates, though it would soon cover the face, so such growth may be false. The precursor's carbon has no sink in the model's main runs, so any that stays shuts the face, and limits the growth by assumption. A lack of deposition by the precursor alone, or a window's upper end, is therefore no sign that it's stable. In the other limit, if its carbon can also become graphite with no barrier, which may be too easy, the precursor alone first goes on depositing at 300 °C in rev-vdW-DF2. Only bare C atoms and chains become graphite, so any other fragments can jam the face, and delay that by over 100 K. In rev-vdW-DF2 at 275 °C more of the metal goes into Rh3Si4 than into RhSi. It counts as the film because the whole deposit is within 9 at.% of its composition. In rev-vdW-DF2 at 325 to 375 °C a dose converts or removes nearly all of the main solid in the one layer within reach, so with a deeper reach it might go on.", "rev-vdW-DF2": 498.0, "r²SCAN+rVV10": 548.0, "optB88-vdW": 473.0}, {"member": "SiH3N(CH3)2", "note": "None up to 923 K in r²SCAN+rVV10 and optB88-vdW. With shared crowding, 673 K. The cycles already deposit from 473 K in rev-vdW-DF2 (solid C), 523 K in r²SCAN+rVV10 (solid C) and 448 K in optB88-vdW (solid Si3N4), and only the favouring of that solid keeps this from counting. How much of it would form wasn't calculated. At 325 °C rev-vdW-DF2 favours solid C after Rh(CH2CHCH2)(CO)2, by 1.99 eV an atom. The model keeps such atoms on top, for another dose to remove, so a real film may be less pure, or that solid. At 300 to 325 °C in rev-vdW-DF2; 125 to 250 °C in RPBE the deposit's ratio of Si to Rh is over an eighth off 1, so some or all of it is another silicide or the metal, though it counts as RhSi. Any metal from the precursor by itself grows at this compound face's rates, though it would soon cover the face, so such growth may be false. The precursor's carbon has no sink in the model's main runs, so any that stays shuts the face, and limits the growth by assumption. A lack of deposition by the precursor alone, or a window's upper end, is therefore no sign that it's stable. In the other limit, if its carbon can also become graphite with no barrier, which may be too easy, the precursor alone first goes on depositing at 300 °C in rev-vdW-DF2. Only bare C atoms and chains become graphite, so any other fragments can jam the face, and delay that by over 100 K. In rev-vdW-DF2 at 325 °C more of the metal goes into Rh3Si4 than into RhSi. It counts as the film because the whole deposit is within 9 at.% of its composition. At 225 °C in r²SCAN+rVV10 the cycles don't settle, but swing, and their mean is given. Such swings need the model's uniform layer, and may not be real. In rev-vdW-DF2 at 325 to 375 °C a dose converts or removes nearly all of the main solid in the one layer within reach, so with a deeper reach it might go on.", "rev-vdW-DF2": 573.0, "RPBE": 398.0}, {"member": "SiH4", "note": "With shared crowding, 473 K. The cycles already deposit from 448 K in rev-vdW-DF2 (solid SiC), 498 K in r²SCAN+rVV10 (solid SiC) and 423 K in optB88-vdW (solid SiO2), and only the favouring of that solid keeps this from counting. How much of it would form wasn't calculated. At 275 °C rev-vdW-DF2 favours solid C after Rh(CH2CHCH2)(CO)2, by 1.85 eV an atom. The model keeps such atoms on top, for another dose to remove, so a real film may be less pure, or that solid. At 225 to 325 °C in rev-vdW-DF2; 350 °C in r²SCAN+rVV10; 200 to 350 °C in optB88-vdW; 200 to 250 and 625 °C in RPBE the deposit's ratio of Si to Rh is over an eighth off 1, so some or all of it is another silicide or the metal, though it counts as RhSi. Any metal from the precursor by itself grows at this compound face's rates, though it would soon cover the face, so such growth may be false. The precursor's carbon has no sink in the model's main runs, so any that stays shuts the face, and limits the growth by assumption. A lack of deposition by the precursor alone, or a window's upper end, is therefore no sign that it's stable. In the other limit, if its carbon can also become graphite with no barrier, which may be too easy, the precursor alone first goes on depositing at 300 °C in rev-vdW-DF2. Only bare C atoms and chains become graphite, so any other fragments can jam the face, and delay that by over 100 K. In rev-vdW-DF2 at 275 °C more of the metal goes into Rh3Si4 than into RhSi. It counts as the film because the whole deposit is within 9 at.% of its composition. At 100 °C in RPBE the cycles don't settle, but swing, and their mean is given. Such swings need the model's uniform layer, and may not be real. In rev-vdW-DF2 at 325 to 375 °C a dose converts or removes nearly all of the main solid in the one layer within reach, so with a deeper reach it might go on.", "rev-vdW-DF2": 498.0, "r²SCAN+rVV10": 623.0, "optB88-vdW": 473.0, "RPBE": 398.0}, {"member": "SiH4 and then H2", "note": "With shared crowding, 448 K. The cycles already deposit from 448 K in rev-vdW-DF2 (solid SiO2), 473 K in r²SCAN+rVV10 (solid SiO2) and 423 K in optB88-vdW (solid SiO2), and only the favouring of that solid keeps this from counting. How much of it would form wasn't calculated. At 275 °C rev-vdW-DF2 favours solid C after Rh(CH2CHCH2)(CO)2, by 1.85 eV an atom. The model keeps such atoms on top, for another dose to remove, so a real film may be less pure, or that solid. At 225 to 325 °C in rev-vdW-DF2; 250 to 350 °C in r²SCAN+rVV10; 200 to 350 °C in optB88-vdW; 200 to 250 and 625 °C in RPBE the deposit's ratio of Si to Rh is over an eighth off 1, so some or all of it is another silicide or the metal, though it counts as RhSi. Any metal from the precursor by itself grows at this compound face's rates, though it would soon cover the face, so such growth may be false. The precursor's carbon has no sink in the model's main runs, so any that stays shuts the face, and limits the growth by assumption. A lack of deposition by the precursor alone, or a window's upper end, is therefore no sign that it's stable. In the other limit, if its carbon can also become graphite with no barrier, which may be too easy, the precursor alone first goes on depositing at 300 °C in rev-vdW-DF2. Only bare C atoms and chains become graphite, so any other fragments can jam the face, and delay that by over 100 K. In rev-vdW-DF2 at 275 °C more of the metal goes into Rh3Si4 than into RhSi. It counts as the film because the whole deposit is within 9 at.% of its composition. In rev-vdW-DF2 at 325 to 375 °C a dose converts or removes nearly all of the main solid in the one layer within reach, so with a deeper reach it might go on.", "rev-vdW-DF2": 498.0, "r²SCAN+rVV10": 523.0, "optB88-vdW": 473.0, "RPBE": 373.0}, {"member": "SiHCl3 and then H2", "note": "None up to 923 K in rev-vdW-DF2, r²SCAN+rVV10, optB88-vdW and RPBE. Any metal from the precursor by itself grows at this compound face's rates, though it would soon cover the face, so such growth may be false. The precursor's carbon has no sink in the model's main runs, so any that stays shuts the face, and limits the growth by assumption. A lack of deposition by the precursor alone, or a window's upper end, is therefore no sign that it's stable. In the other limit, if its carbon can also become graphite with no barrier, which may be too easy, the precursor alone first goes on depositing at 300 °C in rev-vdW-DF2. Only bare C atoms and chains become graphite, so any other fragments can jam the face, and delay that by over 100 K."}], "agreement": {"margin": 25.0, "all methods but RPBE": {"on_each_member's_sign": {"agree": 7, "disagree": 0}, "on_each_pair's_order": {"agree": 6, "disagree": 0, "too_close_to_tell": 15}}, "all methods": {"on_each_member's_sign": {"agree": 8, "disagree": 0}, "on_each_pair's_order": {"agree": 6, "disagree": 0, "too_close_to_tell": 18}}, "optB88-vdW against rev-vdW-DF2": {"on_each_member's_sign": {"agree": 7, "disagree": 0}, "on_each_pair's_order": {"agree": 6, "disagree": 0, "too_close_to_tell": 15}, "mean_difference": -14.3, "mean_absolute_difference_as_percent_of_the_mean_size": 5.6, "mean_absolute_difference_in_changes_between_members_as_percent_of_their_mean_size": null}, "r²SCAN+rVV10 against rev-vdW-DF2": {"on_each_member's_sign": {"agree": 4, "disagree": 0}, "on_each_pair's_order": {"agree": 0, "disagree": 0, "too_close_to_tell": 6}, "mean_difference": 62.5, "mean_absolute_difference_as_percent_of_the_mean_size": 12.6, "mean_absolute_difference_in_changes_between_members_as_percent_of_their_mean_size": null}, "RPBE against rev-vdW-DF2": {"on_each_member's_sign": {"agree": 4, "disagree": 0}, "on_each_pair's_order": {"agree": 0, "disagree": 0, "too_close_to_tell": 6}, "mean_difference": -125.0, "mean_absolute_difference_as_percent_of_the_mean_size": 24.2, "mean_absolute_difference_in_changes_between_members_as_percent_of_their_mean_size": 111.1}}}, {"quantity": "the width of the film's window of self-limited growth up to 400 °C, in K (25 for each temperature in it)", "methods_and_checks": ["Our own mean-field simulations of thermal ALD on one face of the film, every 25 °C from 50 to 650 °C, with rate constants from plane-wave DFT: rev-vdW-DF2's structures and vibrations, and each functional's single points. Doses are 10 Pa of the precursor for 2 s and 100 Pa of each co-reactant for 10 s. optB88-vdW is close kin to rev-vdW-DF2, and RPBE has no dispersion, which can give a molecule a false barrier to landing. The model has only the film's own surface and buries free carbon only where a quantity says so, so it can miss the decomposition that ends a real window. It assumes that by-products never return, so that an uphill cycle can run, that a dose of Si or B limits itself, and that just one layer of a compound film can react in a cycle, and mixes freely. It also assumes that H and a co-reactant's own species don't crowd the precursor's, though in DFT's layers they do. Many windows rest on that, so a note gives rev-vdW-DF2's value with shared crowding where it differs. Each cycle has its own list of steps, whose choice can change a carbon-bearing precursor's growth hundreds of times, and decide whether there is any. A full layer can jam, since a step's products need their whole size in it, which can give a false lack of growth. Growth can be very sensitive to those sizes: making one residue 7% smaller cut one cycle's a hundredfold, and giving fragments that differ only in H their own sizes, in place of one, moved some onsets by over 200 K, in several functionals alike. Growth counts as the film's where it's near its composition, the precursor doesn't go on depositing with its residues, and no one foreign solid stays favoured, with over one atom a nm² of its foreign elements on the face, through all the doses (in unlimited growth, the precursor's) of the last cycle, or of most of the last ones where they swing. One usually is after some dose, so a real film may be impure. Growth doesn't count as self-limited where a longer dose of the precursor, or of a co-reactant with Al or Zn, was found to raise the deposit steeply, to several layers. All four functionals put every checked deposition from a halide, a carbonyl or RuO4 too far uphill, by about half of its enthalpy's mean size, so a lack of growth, or etching, may be false even where they agree. This model missed our pass mark against published processes (70% of each outcome right, and temperatures within 50 K, better than guessing their median and 75% in order). So did an earlier version, whose cases guided its changes. It ran at its own doses, on flat faces, and is fitted to no case, but wasn't built blind to any. Growth counted, self-limited or not, at any temperature that the paper tried, unless one foreign solid stayed favoured. The figures are rev-vdW-DF2's. Its new cases are too few for a pass. Of 6 processes that grew the metal, it grew it in 3, but all of those are just old cases with one more dose. In 6 that grew an oxide or a nitride, it grew no metal, but nothing else either. For 7 precursors, its temperatures of decomposition were a mean 219 K from the published ones (42% of the absolute temperature; +162 K with its sign), or 120 K (23%; +40 K) if their carbon can become graphite, against 85 K for guessing their median. Many of the published ones are only upper bounds, and one is disputed. On the old cases, which are no test of the changes, it grew the metal in 19 of the 24 that did (RPBE in 4, and rev-vdW-DF2 in 2 if every adsorbate crowds every other), and wrongly in 3 of the 11 that didn't. It was off by 78 K (16%; +58 K) in 18 lowest reported temperatures of growth, against 47 K for guessing, and by 267 K (50%; +255 K) in 8 of decomposition, or 126 K (24%; +37 K) with graphite, against 86 K. Temperatures outside 50 to 650 °C count as those ends, and without graphite 9 of the 15 precursors didn't decompose below 650 °C. Most of the processes that grew the metal burn the ligands of Ru, Rh or Ir, and none confirms the model's growth from a chloride, or of a silicide or an aluminide. The model also missed our pass mark on published processes for Co, Cu, Ni, Pt, W and four nitrides, with no silicide or aluminide among them. They were listed beforehand, but the model was then changed after runs on closely related cycles, and a few weren't calculated. In rev-vdW-DF2 it grew the metal in 13 of 15 that did (7 if every adsorbate crowds every other, and 4 in RPBE), though two of those were only a Cu precursor's own decomposition. The count stayed at 13 until more of nitrogen's steps were added, which made it 14, but that came after these results had been seen, so the gain is no test. It grew the metal in just 2 of 12 more that had been set aside as poorer tests. It grew a conducting nitride in 2 of 10 that did, and only from 450 °C. Of 28 that gave an oxide, another nitride or nothing, it wrongly grew the conductor in 11 (4 with that crowding), and nothing in 14. With O₂ or O₃ as the only co-reactant, all 12 processes of Co, Cu, Ni and W really gave oxides, but it gave the metal in 7. It was off by a mean 122 K (23% of the absolute temperature; +89 K with its sign) in 11 lowest reported temperatures of growth, most of all on the nitrides, against 79 K for guessing their median. In 11 temperatures of decomposition, many only bounds and none on Cu or Ni, it was off by 264 K (51%; +264 K), or 135 K (26%; +84 K) with graphite, against 66 K. Those figures count as 650 °C the 2 that didn't grow below that, and the 7 that didn't decompose (1 with graphite)."], "members": [{"member": "Si2H6", "note": "With shared crowding, 50 K. At 300 °C rev-vdW-DF2 favours solid C after Rh(CH2CHCH2)(CO)2, by 1.90 eV an atom. The model keeps such atoms on top, for another dose to remove, so a real film may be less pure, or that solid. At 225 and 275 to 325 °C in rev-vdW-DF2; 200 to 350 °C in optB88-vdW the deposit's ratio of Si to Rh is over an eighth off 1, so some or all of it is another silicide or the metal, though it counts as RhSi. Any metal from the precursor by itself grows at this compound face's rates, though it would soon cover the face, so such growth may be false. The precursor's carbon has no sink in the model's main runs, so any that stays shuts the face, and limits the growth by assumption. A lack of deposition by the precursor alone, or a window's upper end, is therefore no sign that it's stable. In the other limit, if its carbon can also become graphite with no barrier, which may be too easy, the precursor alone first goes on depositing at 300 °C in rev-vdW-DF2. Only bare C atoms and chains become graphite, so any other fragments can jam the face, and delay that by over 100 K. In rev-vdW-DF2 at 300 °C more of the metal goes into Rh3Si4 than into RhSi. It counts as the film because the whole deposit is within 9 at.% of its composition. In rev-vdW-DF2 at 325 to 375 °C a dose converts or removes nearly all of the main solid in the one layer within reach, so with a deeper reach it might go on.", "rev-vdW-DF2": 100.0, "r²SCAN+rVV10": 0.0, "optB88-vdW": 175.0, "RPBE": 150.0}, {"member": "Si3H8", "note": "With shared crowding, 25 K. At 275 °C rev-vdW-DF2 favours solid C after Rh(CH2CHCH2)(CO)2, by 1.85 eV an atom. The model keeps such atoms on top, for another dose to remove, so a real film may be less pure, or that solid. At 225 to 325 °C in rev-vdW-DF2; 200 to 350 °C in optB88-vdW the deposit's ratio of Si to Rh is over an eighth off 1, so some or all of it is another silicide or the metal, though it counts as RhSi. Any metal from the precursor by itself grows at this compound face's rates, though it would soon cover the face, so such growth may be false. The precursor's carbon has no sink in the model's main runs, so any that stays shuts the face, and limits the growth by assumption. A lack of deposition by the precursor alone, or a window's upper end, is therefore no sign that it's stable. In the other limit, if its carbon can also become graphite with no barrier, which may be too easy, the precursor alone first goes on depositing at 300 °C in rev-vdW-DF2. Only bare C atoms and chains become graphite, so any other fragments can jam the face, and delay that by over 100 K. In rev-vdW-DF2 at 275 °C more of the metal goes into Rh3Si4 than into RhSi. It counts as the film because the whole deposit is within 9 at.% of its composition. In rev-vdW-DF2 at 325 to 375 °C a dose converts or removes nearly all of the main solid in the one layer within reach, so with a deeper reach it might go on.", "rev-vdW-DF2": 125.0, "r²SCAN+rVV10": 0.0, "optB88-vdW": 175.0, "RPBE": 0.0}, {"member": "SiCl4 and then H2", "note": "Any metal from the precursor by itself grows at this compound face's rates, though it would soon cover the face, so such growth may be false. The precursor's carbon has no sink in the model's main runs, so any that stays shuts the face, and limits the growth by assumption. A lack of deposition by the precursor alone, or a window's upper end, is therefore no sign that it's stable. In the other limit, if its carbon can also become graphite with no barrier, which may be too easy, the precursor alone first goes on depositing at 300 °C in rev-vdW-DF2. Only bare C atoms and chains become graphite, so any other fragments can jam the face, and delay that by over 100 K.", "rev-vdW-DF2": 0.0, "r²SCAN+rVV10": 0.0, "optB88-vdW": 0.0, "RPBE": 0.0}, {"member": "SiH2Cl2", "note": "Any metal from the precursor by itself grows at this compound face's rates, though it would soon cover the face, so such growth may be false. The precursor's carbon has no sink in the model's main runs, so any that stays shuts the face, and limits the growth by assumption. A lack of deposition by the precursor alone, or a window's upper end, is therefore no sign that it's stable. In the other limit, if its carbon can also become graphite with no barrier, which may be too easy, the precursor alone first goes on depositing at 300 °C in rev-vdW-DF2. Only bare C atoms and chains become graphite, so any other fragments can jam the face, and delay that by over 100 K. At 250 °C in r²SCAN+rVV10 the cycles don't settle, but swing, and their mean is given. Such swings need the model's uniform layer, and may not be real.", "rev-vdW-DF2": 0.0, "r²SCAN+rVV10": 0.0, "optB88-vdW": 0.0, "RPBE": 0.0}, {"member": "SiH2I2", "note": "With shared crowding, 50 K. At 300 °C rev-vdW-DF2 favours solid C after Rh(CH2CHCH2)(CO)2, by 1.91 eV an atom. The model keeps such atoms on top, for another dose to remove, so a real film may be less pure, or that solid. At 225 and 300 to 325 °C in rev-vdW-DF2; 275 to 350 °C in r²SCAN+rVV10; 200 and 300 to 350 °C in optB88-vdW the deposit's ratio of Si to Rh is over an eighth off 1, so some or all of it is another silicide or the metal, though it counts as RhSi. Any metal from the precursor by itself grows at this compound face's rates, though it would soon cover the face, so such growth may be false. The precursor's carbon has no sink in the model's main runs, so any that stays shuts the face, and limits the growth by assumption. A lack of deposition by the precursor alone, or a window's upper end, is therefore no sign that it's stable. In the other limit, if its carbon can also become graphite with no barrier, which may be too easy, the precursor alone first goes on depositing at 300 °C in rev-vdW-DF2. Only bare C atoms and chains become graphite, so any other fragments can jam the face, and delay that by over 100 K. In rev-vdW-DF2 at 300 °C more of the metal goes into Rh3Si4 than into RhSi. It counts as the film because the whole deposit is within 9 at.% of its composition. In rev-vdW-DF2 at 300 to 375 °C a dose converts or removes nearly all of the main solid in the one layer within reach, so with a deeper reach it might go on.", "rev-vdW-DF2": 75.0, "r²SCAN+rVV10": 100.0, "optB88-vdW": 100.0, "RPBE": 0.0}, {"member": "SiH3CH3", "note": "With shared crowding, 0 K. At 325 °C rev-vdW-DF2 favours solid C after Rh(CH2CHCH2)(CO)2, by 1.99 eV an atom. The model keeps such atoms on top, for another dose to remove, so a real film may be less pure, or that solid. At 300 to 325 °C in rev-vdW-DF2; 350 °C in optB88-vdW the deposit's ratio of Si to Rh is over an eighth off 1, so some or all of it is another silicide or the metal, though it counts as RhSi. Any metal from the precursor by itself grows at this compound face's rates, though it would soon cover the face, so such growth may be false. The precursor's carbon has no sink in the model's main runs, so any that stays shuts the face, and limits the growth by assumption. A lack of deposition by the precursor alone, or a window's upper end, is therefore no sign that it's stable. In the other limit, if its carbon can also become graphite with no barrier, which may be too easy, the precursor alone first goes on depositing at 300 °C in rev-vdW-DF2. Only bare C atoms and chains become graphite, so any other fragments can jam the face, and delay that by over 100 K. In rev-vdW-DF2 at 325 °C more of the metal goes into Rh3Si4 than into RhSi. It counts as the film because the whole deposit is within 9 at.% of its composition. In rev-vdW-DF2 at 325 to 375 °C a dose converts or removes nearly all of the main solid in the one layer within reach, so with a deeper reach it might go on.", "rev-vdW-DF2": 50.0, "r²SCAN+rVV10": 0.0, "optB88-vdW": 25.0, "RPBE": 0.0}, {"member": "SiH3Cl", "note": "With shared crowding, 75 K. At 275 °C rev-vdW-DF2 favours solid C after Rh(CH2CHCH2)(CO)2, by 1.85 eV an atom. The model keeps such atoms on top, for another dose to remove, so a real film may be less pure, or that solid. At 225 to 325 °C in rev-vdW-DF2; 275 to 350 °C in r²SCAN+rVV10; 200 to 350 °C in optB88-vdW the deposit's ratio of Si to Rh is over an eighth off 1, so some or all of it is another silicide or the metal, though it counts as RhSi. Any metal from the precursor by itself grows at this compound face's rates, though it would soon cover the face, so such growth may be false. The precursor's carbon has no sink in the model's main runs, so any that stays shuts the face, and limits the growth by assumption. A lack of deposition by the precursor alone, or a window's upper end, is therefore no sign that it's stable. In the other limit, if its carbon can also become graphite with no barrier, which may be too easy, the precursor alone first goes on depositing at 300 °C in rev-vdW-DF2. Only bare C atoms and chains become graphite, so any other fragments can jam the face, and delay that by over 100 K. In rev-vdW-DF2 at 275 °C more of the metal goes into Rh3Si4 than into RhSi. It counts as the film because the whole deposit is within 9 at.% of its composition. In rev-vdW-DF2 at 325 to 375 °C a dose converts or removes nearly all of the main solid in the one layer within reach, so with a deeper reach it might go on.", "rev-vdW-DF2": 125.0, "r²SCAN+rVV10": 100.0, "optB88-vdW": 175.0, "RPBE": 0.0}, {"member": "SiH3N(CH3)2", "note": "With shared crowding, 0 K. At 325 °C rev-vdW-DF2 favours solid C after Rh(CH2CHCH2)(CO)2, by 1.99 eV an atom. The model keeps such atoms on top, for another dose to remove, so a real film may be less pure, or that solid. At 300 to 325 °C in rev-vdW-DF2; 125 to 250 °C in RPBE the deposit's ratio of Si to Rh is over an eighth off 1, so some or all of it is another silicide or the metal, though it counts as RhSi. Any metal from the precursor by itself grows at this compound face's rates, though it would soon cover the face, so such growth may be false. The precursor's carbon has no sink in the model's main runs, so any that stays shuts the face, and limits the growth by assumption. A lack of deposition by the precursor alone, or a window's upper end, is therefore no sign that it's stable. In the other limit, if its carbon can also become graphite with no barrier, which may be too easy, the precursor alone first goes on depositing at 300 °C in rev-vdW-DF2. Only bare C atoms and chains become graphite, so any other fragments can jam the face, and delay that by over 100 K. In rev-vdW-DF2 at 325 °C more of the metal goes into Rh3Si4 than into RhSi. It counts as the film because the whole deposit is within 9 at.% of its composition. At 225 °C in r²SCAN+rVV10 the cycles don't settle, but swing, and their mean is given. Such swings need the model's uniform layer, and may not be real. In rev-vdW-DF2 at 325 to 375 °C a dose converts or removes nearly all of the main solid in the one layer within reach, so with a deeper reach it might go on.", "rev-vdW-DF2": 50.0, "r²SCAN+rVV10": 0.0, "optB88-vdW": 0.0, "RPBE": 150.0}, {"member": "SiH4", "note": "With shared crowding, 75 K. At 275 °C rev-vdW-DF2 favours solid C after Rh(CH2CHCH2)(CO)2, by 1.85 eV an atom. The model keeps such atoms on top, for another dose to remove, so a real film may be less pure, or that solid. At 225 to 325 °C in rev-vdW-DF2; 350 °C in r²SCAN+rVV10; 200 to 350 °C in optB88-vdW; 200 to 250 and 625 °C in RPBE the deposit's ratio of Si to Rh is over an eighth off 1, so some or all of it is another silicide or the metal, though it counts as RhSi. Any metal from the precursor by itself grows at this compound face's rates, though it would soon cover the face, so such growth may be false. The precursor's carbon has no sink in the model's main runs, so any that stays shuts the face, and limits the growth by assumption. A lack of deposition by the precursor alone, or a window's upper end, is therefore no sign that it's stable. In the other limit, if its carbon can also become graphite with no barrier, which may be too easy, the precursor alone first goes on depositing at 300 °C in rev-vdW-DF2. Only bare C atoms and chains become graphite, so any other fragments can jam the face, and delay that by over 100 K. In rev-vdW-DF2 at 275 °C more of the metal goes into Rh3Si4 than into RhSi. It counts as the film because the whole deposit is within 9 at.% of its composition. At 100 °C in RPBE the cycles don't settle, but swing, and their mean is given. Such swings need the model's uniform layer, and may not be real. In rev-vdW-DF2 at 325 to 375 °C a dose converts or removes nearly all of the main solid in the one layer within reach, so with a deeper reach it might go on.", "rev-vdW-DF2": 125.0, "r²SCAN+rVV10": 25.0, "optB88-vdW": 175.0, "RPBE": 150.0}, {"member": "SiH4 and then H2", "note": "With shared crowding, 100 K. At 275 °C rev-vdW-DF2 favours solid C after Rh(CH2CHCH2)(CO)2, by 1.85 eV an atom. The model keeps such atoms on top, for another dose to remove, so a real film may be less pure, or that solid. At 225 to 325 °C in rev-vdW-DF2; 250 to 350 °C in r²SCAN+rVV10; 200 to 350 °C in optB88-vdW; 200 to 250 and 625 °C in RPBE the deposit's ratio of Si to Rh is over an eighth off 1, so some or all of it is another silicide or the metal, though it counts as RhSi. Any metal from the precursor by itself grows at this compound face's rates, though it would soon cover the face, so such growth may be false. The precursor's carbon has no sink in the model's main runs, so any that stays shuts the face, and limits the growth by assumption. A lack of deposition by the precursor alone, or a window's upper end, is therefore no sign that it's stable. In the other limit, if its carbon can also become graphite with no barrier, which may be too easy, the precursor alone first goes on depositing at 300 °C in rev-vdW-DF2. Only bare C atoms and chains become graphite, so any other fragments can jam the face, and delay that by over 100 K. In rev-vdW-DF2 at 275 °C more of the metal goes into Rh3Si4 than into RhSi. It counts as the film because the whole deposit is within 9 at.% of its composition. In rev-vdW-DF2 at 325 to 375 °C a dose converts or removes nearly all of the main solid in the one layer within reach, so with a deeper reach it might go on.", "rev-vdW-DF2": 125.0, "r²SCAN+rVV10": 125.0, "optB88-vdW": 175.0, "RPBE": 175.0}, {"member": "SiHCl3 and then H2", "note": "Any metal from the precursor by itself grows at this compound face's rates, though it would soon cover the face, so such growth may be false. The precursor's carbon has no sink in the model's main runs, so any that stays shuts the face, and limits the growth by assumption. A lack of deposition by the precursor alone, or a window's upper end, is therefore no sign that it's stable. In the other limit, if its carbon can also become graphite with no barrier, which may be too easy, the precursor alone first goes on depositing at 300 °C in rev-vdW-DF2. Only bare C atoms and chains become graphite, so any other fragments can jam the face, and delay that by over 100 K.", "rev-vdW-DF2": 0.0, "r²SCAN+rVV10": 0.0, "optB88-vdW": 0.0, "RPBE": 0.0}], "agreement": {"margin": 25.0, "all methods but RPBE": {"on_each_member's_sign": {"agree": 3, "disagree": 0, "too_close_to_tell": 8}, "on_each_pair's_order": {"agree": 13, "disagree": 3, "too_close_to_tell": 39}}, "all methods": {"on_each_member's_sign": {"agree": 1, "disagree": 0, "too_close_to_tell": 10}, "on_each_pair's_order": {"agree": 4, "disagree": 8, "too_close_to_tell": 43}}, "r²SCAN+rVV10 against rev-vdW-DF2": {"on_each_member's_sign": {"agree": 3, "disagree": 0, "too_close_to_tell": 8}, "on_each_pair's_order": {"agree": 13, "disagree": 2, "too_close_to_tell": 40}, "mean_difference": -38.6, "mean_absolute_difference_as_percent_of_the_mean_size": 61.3, "mean_absolute_difference_in_changes_between_members_as_percent_of_their_mean_size": 94.1}, "optB88-vdW against rev-vdW-DF2": {"on_each_member's_sign": {"agree": 6, "disagree": 0, "too_close_to_tell": 5}, "on_each_pair's_order": {"agree": 32, "disagree": 0, "too_close_to_tell": 23}, "mean_difference": 20.5, "mean_absolute_difference_as_percent_of_the_mean_size": 48.4, "mean_absolute_difference_in_changes_between_members_as_percent_of_their_mean_size": 72.1}, "RPBE against rev-vdW-DF2": {"on_each_member's_sign": {"agree": 4, "disagree": 0, "too_close_to_tell": 7}, "on_each_pair's_order": {"agree": 17, "disagree": 2, "too_close_to_tell": 36}, "mean_difference": -13.6, "mean_absolute_difference_as_percent_of_the_mean_size": 77.4, "mean_absolute_difference_in_changes_between_members_as_percent_of_their_mean_size": 138.2}}}]}